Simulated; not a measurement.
{"material": "Ibam SiS₂(110) on R3m BaTiO₃(11-20)", "family": "junctions of semiconductors and insulators", "design": {"substrate": "BaTiO3 R3m", "film": "SiS2", "fit": 1}, "method": "One abrupt interface between two stoichiometric slabs in vacuum, at 0 K, with the film strained to the substrate. Indices are on the axes of each space group's standard setting. Each crystal was relaxed beforehand in r²SCAN+rVV10 in VASP. The learned potential PET-MAD ranked its faces and endings, and with D3 chose the arrangement, and but for magnetic metals and some other magnets set the film's thinning and inner displacements and each slab's far face, which DFT holds as they are. r²SCAN+rVV10 in our DFT code (PAW, 480 eV, dipole correction) relaxed up to 6 Å on each side of the interface, and the same atoms of each slab alone, for up to three pairs of endings. The values are those of the pair with the highest work of separation less the cost of its two cuts, which is the potential's less what the bare slabs gain in DFT. Band edges are those of the unstrained bulk crystals in HSE06, plus any spin–orbit shift from r²SCAN in VASP, lined up by the atoms' potentials in each slab's middle, and followed to the interface along any field there.", "check_against_measurements": {"summary": "The valence offsets were compared with published measurements on 103 pairs, whatever face was measured, and the conduction offsets on 40, many of them derived from measured gaps. They were 0.91 and 0.93 eV off (root mean square). Half of the valence offsets were within 0.38 eV, but 19 missed by over 1 eV, and the worst by 3.9 eV. Sorted afterwards, those with a face that is said to be made neutral by a partly filled plane, or with a warning of a field, did no better than predicting no change, and those with a gap of over 6 eV were about 1.2 eV off. The work and the dipole are unchecked. About a fifth of the library was added after this comparison: most of its magnets, ordered alloys and semimetals, every crystal of over 24 atoms, and those with Pr, Nd or a noble gas.", "properties": {"valence offset": {"bar": "missed, with a mean error in a change of 0.92 eV, against a bar of 0.35 and 1.76 for predicting no change", "least_change_taken_as_resolved": "0.95 eV"}, "conduction offset": {"bar": "missed, with a mean error in a change of 0.70 eV, against a bar of 0.35 and 1.42 for predicting no change", "least_change_taken_as_resolved": "0.95 eV"}}}, "known_limit": "Our DFT code often warns that a k-mesh, which is shifted off Γ, lacks the crystal's symmetry. For 107 bulk crystals with that warning, the HSE06 gaps were within 0.1 eV of VASP's. Its effect on the slabs is untested.", "warnings": ["Nothing tests how far the two crystals would react in time, or whether this interface could be grown. Other faces, endings or oxygen contents can give very different values."], "caution": "Some of these results are doubtful; see the notes after them.", "substrate": {"formula": "BaTiO3", "space_group": "R3m", "lattice_lengths_A": [5.654, 5.654, 6.944], "face": "(11-20)", "cells_in_the_ending": 1, "outer_planes_before_relaxing": "O, BaTiO at 1.4 Å, O₂ at 2.8 Å (the cut goes through a plane of O₂, and leaves it partly filled, with O)", "on_the_relaxed_bare_face": "each element's outermost atom lies at a depth of 0.0 Å for O, 1.0 Å for Ba and 1.2 Å for Ti", "hse06_gap_eV": 3.67, "r2scan_rvv10_gap_without_spin_orbit_coupling_eV": 2.6, "spin_orbit_coupling_included": true, "bare_ionisation_energy_eV": 7.01, "bare_electron_affinity_eV": 3.35}, "film": {"formula": "SiS2", "space_group": "Ibam", "lattice_lengths_A": [5.58, 9.494, 5.525], "face": "(110)", "cells_in_the_ending": 1, "outer_planes_before_relaxing": "S, S at 1.1 Å, Si₂ at 1.6 Å, S at 2.0 Å", "on_the_relaxed_bare_face": "each element's outermost atom lies at a depth of 0.0 Å for S and 1.6 Å for Si", "note": "The lattice lengths are the unstrained crystal's, and the bare levels the strained film's.", "hse06_gap_eV": 3.88, "r2scan_rvv10_gap_without_spin_orbit_coupling_eV": 3.13, "spin_orbit_coupling_included": false, "bare_ionisation_energy_eV": 6.84, "bare_electron_affinity_eV": 2.96}, "fit": "3 cells of SiS₂(110) on 4 of BaTiO₃(11-20), with [1-1-3] along [1-100], in 90.7 Å² and 212 atoms; the film is strained by +2.9% and −3.4% in the plane and −0.1% along its normal", "values": {"valence_offset_eV": -0.28, "conduction_offset_eV": -0.07, "work_of_separation_J_per_m2": 0.29, "shortest_distance_across_A": 3.01, "interface_dipole_eV": -0.46, "alignment": "between types I and II, as the two conduction edges are nearly level"}, "standard_errors": {}, "definitions": {"valence_offset_eV": "The film's valence edge less the substrate's.", "conduction_offset_eV": "The film's conduction edge less the substrate's.", "work_of_separation_J_per_m2": "The energy to part the interface into two relaxed slabs, with the film still strained.", "shortest_distance_across_A": "The shortest distance between an atom of the substrate and one of the film.", "interface_dipole_eV": "How far joining raises the film's levels against the substrate's, from where a common vacuum level puts them."}, "search": ["the learned potential PET-MAD, with D3's dispersion, relaxed 32 placings, and has a work of separation of 0.39 J/m² for this one", "BaTiO₃ ends, before relaxing and in one cell of its face, in O, BaTiO at 1.4 Å, O₂ at 2.8 Å (the cut goes through a plane of O₂, and leaves it partly filled, with O)", "SiS₂ ends, before relaxing and in one cell of its face, in S, S at 1.1 Å, Si₂ at 1.6 Å, S at 2.0 Å"], "other_endings": [], "bonding": "shortest distance across 3.01 Å (S–O, the film's atom first); contacts within 1.17 times their covalent radii and 0.7 Å of both atoms' shortest: S–Ba 3.3 per nm² at 3.55–3.72 Å", "structure": {"cell_A": [[-7.988, 5.664, 0.0], [-8.018, -5.664, 0.0], [0.0, 0.0, 51.84]], "symbols": "O Ba Ti O O O Ba Ti O O O Ba Ti O O O Ba Ti O O O Ba Ti O O O Ba Ti O O O Ba Ti O O O Ba Ti O O O Ba Ti O O O Ba Ti O O O Ba Ti O O O Ba Ti O O O Ba Ti O O O Ba Ti O O O Ba Ti O O O Ba Ti O O O Ba Ti O O O Ba Ti O O O Ba Ti O O O Ba Ti O O O Ba Ti O O O Ba Ti O O O Ba Ti O O O Ba Ti O O O Ba Ti O O O Ba Ti O O O Ba Ti O O O Ba Ti O O S S Si Si S S S S Si Si S S S S Si Si S S S S Si Si S S S S Si Si S S S S Si Si S S S S Si Si S S S S Si Si S S S S Si Si S S S S Si Si S S S S Si Si S S S S Si Si S S", "substrate_atoms": 140, "positions_from_the_learned_potential_A": [[-2.04, -1.43, 6.68], [-8.01, 5.64, 7.71], [-10.0, 3.03, 7.93], [-8.04, 2.67, 7.85], [-10.03, 4.16, 9.34], [-10.05, 1.24, 9.19], [-8.0, 2.82, 10.71], [-9.95, 0.08, 10.65], [-0.08, -0.05, 10.65], [-10.04, 1.34, 12.07], [-10.04, 4.17, 12.11], [-7.99, 5.66, 13.5], [-9.96, 2.89, 13.5], [-8.06, 2.77, 13.5], [-10.04, 4.17, 14.9], [-10.04, 1.34, 14.93], [-8.0, 2.83, 16.33], [-9.97, 0.05, 16.33], [-8.06, 5.6, 16.33], [-10.04, 1.34, 17.73], [-10.04, 4.17, 17.76], [-7.99, 5.66, 19.16], [-9.96, 2.89, 19.16], [-8.06, 2.77, 19.16], [-10.04, 4.15, 20.52], [-10.04, 1.35, 20.62], [-7.99, 2.83, 21.95], [-9.94, 0.08, 22.03], [-8.06, 5.6, 22.0], [-10.04, 1.24, 23.49], [-10.03, 4.17, 23.31], [-0.04, -0.01, 25.06], [-9.99, 3.02, 24.69], [-8.03, 2.71, 24.74], [-10.03, 4.14, 26.02], [-6.03, 4.23, 6.68], [-12.02, -0.02, 7.71], [-6.0, 3.03, 7.93], [-4.04, 2.67, 7.85], [-6.03, 4.16, 9.34], [-6.05, 1.24, 9.19], [-4.0, 2.82, 10.71], [-5.95, 0.08, 10.65], [-12.08, -0.05, 10.65], [-6.04, 1.34, 12.07], [-6.03, 4.17, 12.11], [-12.01, -0.0, 13.5], [-5.96, 2.89, 13.5], [-4.06, 2.77, 13.5], [-6.03, 4.17, 14.9], [-6.04, 1.34, 14.93], [-4.0, 2.83, 16.33], [-5.96, 0.05, 16.33], [-12.07, -0.06, 16.33], [-6.04, 1.34, 17.73], [-6.03, 4.17, 17.76], [-12.01, -0.0, 19.16], [-5.96, 2.89, 19.16], [-4.06, 2.77, 19.16], [-6.03, 4.16, 20.51], [-6.04, 1.35, 20.62], [-3.99, 2.82, 21.96], [-5.93, 0.08, 22.03], [-12.09, -0.04, 22.01], [-6.02, 1.24, 23.48], [-6.01, 4.14, 23.29], [-12.04, 0.01, 24.98], [-5.99, 3.04, 24.71], [-4.03, 2.68, 24.82], [-6.01, 4.25, 25.96], [-10.04, -1.43, 6.68], [-8.02, -0.02, 7.71], [-10.02, -2.63, 7.93], [-8.06, -3.0, 7.85], [-10.05, -1.51, 9.34], [-2.04, 1.24, 9.19], [-8.01, -2.84, 10.71], [-1.94, 0.08, 10.65], [-8.08, -0.05, 10.65], [-2.04, 1.34, 12.07], [-10.05, -1.49, 12.11], [-8.01, -0.0, 13.5], [-9.97, -2.78, 13.5], [-8.08, -2.89, 13.5], [-10.05, -1.49, 14.9], [-2.04, 1.34, 14.93], [-8.01, -2.84, 16.33], [-1.96, 0.05, 16.33], [-8.07, -0.06, 16.33], [-2.04, 1.34, 17.73], [-10.05, -1.49, 17.76], [-8.01, -0.0, 19.16], [-9.97, -2.78, 19.16], [-8.08, -2.89, 19.16], [-10.05, -1.5, 20.51], [-2.04, 1.35, 20.61], [-8.02, -2.84, 21.96], [-1.94, 0.09, 22.03], [-8.08, -0.05, 22.01], [-2.04, 1.24, 23.47], [-10.05, -1.54, 23.27], [-8.0, 0.0, 25.0], [-10.02, -2.61, 24.74], [-8.08, -2.98, 24.81], [-10.04, -1.31, 25.9], [-6.04, -1.43, 6.68], [-4.02, -0.02, 7.71], [-6.01, -2.63, 7.93], [-12.05, 2.67, 7.85], [-6.05, -1.51, 9.34], [-14.05, 1.24, 9.19], [-12.0, 2.82, 10.71], [-13.95, 0.08, 10.65], [-4.08, -0.05, 10.65], [-14.04, 1.34, 12.07], [-6.05, -1.49, 12.11], [-4.0, -0.0, 13.5], [-5.97, -2.78, 13.5], [-12.07, 2.77, 13.5], [-6.05, -1.49, 14.9], [-14.04, 1.34, 14.93], [-12.0, 2.83, 16.33], [-13.97, 0.05, 16.33], [-4.07, -0.06, 16.33], [-14.04, 1.34, 17.73], [-6.05, -1.49, 17.76], [-4.0, -0.0, 19.16], [-5.97, -2.78, 19.16], [-12.07, 2.77, 19.16], [-6.05, -1.51, 20.51], [-14.05, 1.35, 20.62], [-12.0, 2.83, 21.94], [-13.96, 0.09, 22.03], [-4.08, -0.06, 22.0], [-14.08, 1.24, 23.48], [-6.07, -1.51, 23.29], [-3.99, -0.02, 25.06], [-6.01, -2.63, 24.71], [-12.06, 2.71, 24.73], [-6.05, -1.44, 25.97], [-12.62, -2.2, 45.16], [-9.95, -0.2, 44.0], [-5.94, 3.87, 43.56], [-11.29, -1.79, 43.57], [-9.96, -3.39, 43.16], [-12.62, -1.38, 41.97], [-9.96, 0.82, 40.38], [-9.97, -2.86, 39.23], [-8.64, -4.45, 38.78], [-3.29, 1.22, 38.78], [-12.63, -0.37, 38.34], [-4.62, 1.62, 37.19], [-9.96, -2.09, 35.58], [-12.63, -0.1, 34.42], [-11.3, -1.69, 33.98], [-5.95, 3.98, 33.98], [-4.61, 2.38, 33.54], [-9.96, -1.28, 32.38], [-12.7, 0.88, 30.85], [-4.6, 2.98, 29.69], [-3.31, 1.38, 29.21], [-8.64, -4.29, 29.22], [-9.97, -0.15, 28.81], [-9.98, -3.8, 27.64], [-7.29, -2.2, 45.16], [-4.62, -0.2, 44.0], [-8.62, -1.8, 43.56], [-5.95, -1.79, 43.57], [-12.61, 2.27, 43.16], [-7.29, -1.38, 41.97], [-4.62, 0.82, 40.38], [-4.63, -2.86, 39.23], [-11.29, 1.22, 38.78], [-13.96, 1.22, 38.78], [-7.29, -0.37, 38.34], [-7.3, -4.04, 37.19], [-4.63, -2.09, 35.58], [-7.29, -0.1, 34.42], [-5.96, -1.69, 33.98], [-8.63, -1.69, 33.98], [-7.3, -3.28, 33.54], [-4.63, -1.26, 32.38], [-7.23, 0.88, 30.85], [-7.35, -2.68, 29.7], [-13.97, 1.43, 29.25], [-11.3, 1.41, 29.36], [-4.67, -0.14, 28.61], [-12.57, 2.0, 27.77], [-9.94, 3.47, 45.16], [-15.29, -0.2, 44.0], [-3.28, -1.8, 43.56], [-8.6, 3.87, 43.57], [-7.27, 2.27, 43.16], [-1.95, -1.38, 41.97], [-7.3, -4.85, 40.38], [-7.28, 2.81, 39.23], [-5.95, 1.22, 38.78], [-8.62, 1.22, 38.78], [-1.95, -0.37, 38.34], [-9.96, 1.62, 37.19], [-7.28, 3.57, 35.58], [-1.96, -0.1, 34.42], [-8.62, 3.97, 33.98], [-3.29, -1.69, 33.98], [-9.95, 2.38, 33.54], [-7.28, 4.4, 32.38], [-1.97, 0.86, 30.76], [-9.97, 2.98, 29.89], [-8.65, 1.41, 29.36], [-5.97, 1.43, 29.24], [-15.27, -0.14, 28.62], [-7.37, 2.0, 27.76]], "relaxed_positions_A": [[-2.04, -1.43, 6.68], [-8.01, 5.64, 7.71], [-10.0, 3.03, 7.93], [-8.04, 2.67, 7.85], [-10.03, 4.16, 9.34], [-10.05, 1.24, 9.19], [-8.0, 2.82, 10.71], [-9.95, 0.08, 10.65], [-0.08, -0.05, 10.65], [-10.04, 1.34, 12.07], [-10.04, 4.17, 12.11], [-7.99, 5.66, 13.5], [-9.96, 2.89, 13.5], [-8.06, 2.77, 13.5], [-10.04, 4.17, 14.9], [-10.04, 1.34, 14.93], [-8.0, 2.83, 16.33], [-9.97, 0.05, 16.33], [-8.06, 5.6, 16.33], [-10.04, 1.34, 17.73], [-10.04, 4.17, 17.76], [-7.99, 5.66, 19.16], [-9.96, 2.89, 19.16], [-8.06, 2.77, 19.16], [-10.04, 4.15, 20.54], [-10.04, 1.34, 20.63], [-8.0, 2.81, 21.95], [-9.95, 0.06, 22.01], [-8.06, 5.59, 22.01], [-10.04, 1.21, 23.49], [-10.03, 4.15, 23.33], [-0.05, -0.06, 24.98], [-10.0, 2.98, 24.7], [-8.02, 2.67, 24.74], [-10.03, 4.1, 26.04], [-6.03, 4.23, 6.68], [-12.02, -0.02, 7.71], [-6.0, 3.03, 7.93], [-4.04, 2.67, 7.85], [-6.03, 4.16, 9.34], [-6.05, 1.24, 9.19], [-4.0, 2.82, 10.71], [-5.95, 0.08, 10.65], [-12.08, -0.05, 10.65], [-6.04, 1.34, 12.07], [-6.03, 4.17, 12.11], [-12.01, -0.0, 13.5], [-5.96, 2.89, 13.5], [-4.06, 2.77, 13.5], [-6.03, 4.17, 14.9], [-6.04, 1.34, 14.93], [-4.0, 2.83, 16.33], [-5.96, 0.05, 16.33], [-12.07, -0.06, 16.33], [-6.04, 1.34, 17.73], [-6.03, 4.17, 17.76], [-12.01, -0.0, 19.16], [-5.96, 2.89, 19.16], [-4.06, 2.77, 19.16], [-6.03, 4.16, 20.53], [-6.04, 1.34, 20.62], [-4.0, 2.8, 21.96], [-5.94, 0.07, 22.01], [-12.09, -0.06, 22.01], [-6.01, 1.22, 23.48], [-6.01, 4.14, 23.31], [-12.05, -0.03, 24.92], [-6.0, 3.0, 24.72], [-4.02, 2.65, 24.82], [-6.02, 4.2, 25.98], [-10.04, -1.43, 6.68], [-8.02, -0.02, 7.71], [-10.02, -2.63, 7.93], [-8.06, -3.0, 7.85], [-10.05, -1.51, 9.34], [-2.04, 1.24, 9.19], [-8.01, -2.84, 10.71], [-1.94, 0.08, 10.65], [-8.08, -0.05, 10.65], [-2.04, 1.34, 12.07], [-10.05, -1.49, 12.11], [-8.01, -0.0, 13.5], [-9.97, -2.78, 13.5], [-8.08, -2.89, 13.5], [-10.05, -1.49, 14.9], [-2.04, 1.34, 14.93], [-8.01, -2.84, 16.33], [-1.96, 0.05, 16.33], [-8.07, -0.06, 16.33], [-2.04, 1.34, 17.73], [-10.05, -1.49, 17.76], [-8.01, -0.0, 19.16], [-9.97, -2.78, 19.16], [-8.08, -2.89, 19.16], [-10.05, -1.5, 20.53], [-2.04, 1.34, 20.62], [-8.02, -2.86, 21.96], [-1.95, 0.07, 22.01], [-8.08, -0.06, 22.01], [-2.04, 1.22, 23.47], [-10.05, -1.55, 23.28], [-8.0, -0.04, 24.93], [-10.03, -2.63, 24.74], [-8.07, -3.01, 24.82], [-10.04, -1.33, 25.91], [-6.04, -1.43, 6.68], [-4.02, -0.02, 7.71], [-6.01, -2.63, 7.93], [-12.05, 2.67, 7.85], [-6.05, -1.51, 9.34], [-14.05, 1.24, 9.19], [-12.0, 2.82, 10.71], [-13.95, 0.08, 10.65], [-4.08, -0.05, 10.65], [-14.04, 1.34, 12.07], [-6.05, -1.49, 12.11], [-4.0, -0.0, 13.5], [-5.97, -2.78, 13.5], [-12.07, 2.77, 13.5], [-6.05, -1.49, 14.9], [-14.04, 1.34, 14.93], [-12.0, 2.83, 16.33], [-13.97, 0.05, 16.33], [-4.07, -0.06, 16.33], [-14.04, 1.34, 17.73], [-6.05, -1.49, 17.76], [-4.0, -0.0, 19.16], [-5.97, -2.78, 19.16], [-12.07, 2.77, 19.16], [-6.05, -1.5, 20.53], [-14.05, 1.34, 20.62], [-12.0, 2.81, 21.95], [-13.96, 0.07, 22.01], [-4.07, -0.08, 22.0], [-14.08, 1.22, 23.48], [-6.07, -1.52, 23.31], [-4.0, -0.06, 24.98], [-6.03, -2.66, 24.71], [-12.05, 2.67, 24.73], [-6.05, -1.48, 25.99], [-12.63, -2.19, 45.17], [-9.96, -0.19, 44.01], [-5.94, 3.88, 43.58], [-11.29, -1.78, 43.58], [-9.96, -3.38, 43.17], [-12.63, -1.37, 41.98], [-9.96, 0.83, 40.39], [-9.98, -2.85, 39.24], [-8.64, -4.44, 38.79], [-3.29, 1.23, 38.79], [-12.63, -0.36, 38.35], [-4.63, 1.63, 37.2], [-9.97, -2.08, 35.59], [-12.64, -0.09, 34.43], [-11.31, -1.68, 33.99], [-5.95, 3.99, 33.99], [-4.62, 2.39, 33.55], [-9.97, -1.26, 32.39], [-12.71, 0.89, 30.88], [-4.61, 2.98, 29.71], [-3.31, 1.38, 29.21], [-8.64, -4.29, 29.22], [-9.97, -0.17, 28.85], [-9.98, -3.8, 27.65], [-7.29, -2.19, 45.17], [-4.62, -0.19, 44.01], [-8.63, -1.78, 43.58], [-5.96, -1.78, 43.58], [-12.62, 2.28, 43.17], [-7.29, -1.37, 41.98], [-4.63, 0.83, 40.39], [-4.64, -2.85, 39.24], [-11.3, 1.23, 38.79], [-13.96, 1.23, 38.79], [-7.3, -0.36, 38.35], [-7.31, -4.03, 37.2], [-4.64, -2.08, 35.59], [-7.3, -0.09, 34.43], [-5.97, -1.68, 33.99], [-8.64, -1.68, 33.99], [-7.3, -3.27, 33.55], [-4.63, -1.25, 32.4], [-7.23, 0.89, 30.88], [-7.35, -2.68, 29.72], [-13.97, 1.43, 29.26], [-11.3, 1.4, 29.38], [-4.67, -0.14, 28.63], [-12.57, 2.0, 27.78], [-9.94, 3.48, 45.17], [-15.29, -0.19, 44.01], [-3.29, -1.78, 43.58], [-8.61, 3.88, 43.58], [-7.28, 2.28, 43.17], [-1.96, -1.37, 41.98], [-7.31, -4.84, 40.39], [-7.29, 2.82, 39.24], [-5.96, 1.23, 38.79], [-8.63, 1.23, 38.79], [-1.96, -0.36, 38.35], [-9.96, 1.63, 37.2], [-7.29, 3.58, 35.59], [-1.96, -0.09, 34.43], [-8.62, 3.98, 33.99], [-3.3, -1.68, 33.99], [-9.96, 2.39, 33.55], [-7.29, 4.41, 32.39], [-1.97, 0.89, 30.78], [-9.97, 2.96, 29.91], [-8.64, 1.4, 29.37], [-5.97, 1.43, 29.25], [-15.27, -0.14, 28.64], [-7.38, 2.0, 27.77]], "largest_force_eV_per_A": 0.04}, "notes_on_the_results": {"warnings": ["BaTiO₃'s bare levels, and so the dipole, are those of its partly filled plane, and may be far from a real surface's. So may the line-up, where the crystals hardly bond."]}, "run_times": ["structure search with the learned potential PET-MAD and D3 (212 atoms): 648 s on 16 vCPUs (AMD EPYC).", "r²SCAN+rVV10 potentials and edges of a bulk crystal in our DFT code, 2 runs (5 to 6 atoms): 4 to 8 s each on 16 vCPUs (AMD EPYC, Intel Xeon).", "HSE06 band edges of a bulk crystal in our DFT code, 2 runs (5 to 6 atoms): 6 to 7 s each on 16 vCPUs (AMD EPYC).", "r²SCAN+rVV10 relaxation of a slab in our DFT code, 3 runs (72 to 212 atoms): 37 to 815 s each on 16 vCPUs (AMD EPYC, Intel Xeon).", "r²SCAN+rVV10 single point of a slab in our DFT code, 3 runs (72 to 212 atoms): 27 to 195 s each on 16 vCPUs (AMD EPYC, Intel Xeon)."]}